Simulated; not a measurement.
{"series": "On amorphous AlF₃, one Al atom takes 2 of a neutral base", "what_changes": "the ligand", "about": "These values are gathered from the members' own records, and the series may have further members that aren't given here. A pair of members is compared in the methods that have both. The methods disagree on it if two put it in opposite orders, each by more than any stated margin, and it's otherwise too close to tell if one is within that margin. Signs are counted likewise. A percentage is null where the mean size is within the margin. Agreement between methods doesn't show that they're right.", "quantities": [{"quantity": "the energy to take up the last ligand, in eV", "methods_and_checks": ["A model of a step in thermal atomic layer etching. Materials and reagents are varied systematically, so this pair needn't be a known or workable etch. Each value is the energy of its equation's right side less the left, so a large positive one is a very unfavourable step. What isn't in square brackets is a gas. Each gas is the one written molecule, though some would condense or form dimers, as those of Al and Ga do strongly. Plane-wave PAW DFT, with no zero-point terms. Learned potentials proposed the structures, r²SCAN+rVV10 converged them, and any other method is a single point on those. RPBE has no dispersion term, so can put a state that dispersion binds, as it does a large adsorbed molecule, far too high. This sort of step hasn't been checked against measurements on surfaces. With two or more ligands on the atom, one search alone can miss a far lower form. "], "members": [{"member": "CO", "note": "No reliable value was found."}, {"member": "NH₃", "note": "[Al with 1 NH₃] + NH₃ → [Al with 2 NH₃]. With 1 NH₃, 1 of the surface's own F has gone to a new site, and that state's energy includes this, on which the methods can differ much. With 2 NH₃, 1 of the surface's own F has gone to a new site, and that state's energy includes this, on which the methods can differ much. By a learned potential, the surface with 1 NH₃ on its Al atom is metastable by about 0.6 eV. Its own record lists a doubt.", "r²SCAN+rVV10": -1.08, "HSE06-D3(BJ)": -1.01, "rev-vdW-DF2": -0.92, "RPBE": -0.43, "ωB97M-V": -1.0}, {"member": "PMe₃", "note": "[Al with 1 PMe₃] + PMe₃ → [Al with 2 PMe₃]. With 1 PMe₃, 1 of the surface's own F has gone to a new site, and that state's energy includes this, on which the methods can differ much. With 2 PMe₃, 1 of the surface's own F has gone to a new site, and that state's energy includes this, on which the methods can differ much. PMe₃ is trimethylphosphine. By a learned potential, the surface with 1 PMe₃ on its Al atom is metastable by about 0.7 eV. Its own record lists a doubt.", "r²SCAN+rVV10": -0.88, "HSE06-D3(BJ)": -0.93, "rev-vdW-DF2": -0.79, "RPBE": 0.1, "ωB97M-V": -0.86}, {"member": "py", "note": "[Al with 1 py] + pyridine → [Al with 2 py]. With 1 py, 1 of the surface's own F has gone to a new site, and that state's energy includes this, on which the methods can differ much. With 2 py, 1 of the surface's own F has gone to a new site, and that state's energy includes this, on which the methods can differ much. py is pyridine. By a learned potential, the surface with 2 py on its Al atom is metastable by about 0.3 eV. Its own record lists a doubt.", "r²SCAN+rVV10": -1.31, "HSE06-D3(BJ)": -1.26, "rev-vdW-DF2": -1.23, "RPBE": -0.35, "ωB97M-V": -1.33}], "agreement": {"margin": 0.03, "all methods but RPBE": {"on_each_member's_sign": {"agree": 3, "disagree": 0}, "on_each_pair's_order": {"agree": 3, "disagree": 0}}, "all methods": {"on_each_member's_sign": {"agree": 2, "disagree": 1}, "on_each_pair's_order": {"agree": 2, "disagree": 1}}, "HSE06-D3(BJ) against r²SCAN+rVV10": {"on_each_member's_sign": {"agree": 3, "disagree": 0}, "on_each_pair's_order": {"agree": 3, "disagree": 0}, "mean_difference": 0.0233, "mean_absolute_difference_as_percent_of_the_mean_size": 5.2, "mean_absolute_difference_in_changes_between_members_as_percent_of_their_mean_size": 27.9}, "rev-vdW-DF2 against r²SCAN+rVV10": {"on_each_member's_sign": {"agree": 3, "disagree": 0}, "on_each_pair's_order": {"agree": 3, "disagree": 0}, "mean_difference": 0.11, "mean_absolute_difference_as_percent_of_the_mean_size": 10.1, "mean_absolute_difference_in_changes_between_members_as_percent_of_their_mean_size": 18.6}, "ωB97M-V against r²SCAN+rVV10": {"on_each_member's_sign": {"agree": 3, "disagree": 0}, "on_each_pair's_order": {"agree": 3, "disagree": 0}, "mean_difference": 0.0267, "mean_absolute_difference_as_percent_of_the_mean_size": 3.7, "mean_absolute_difference_in_changes_between_members_as_percent_of_their_mean_size": 23.3}, "RPBE against r²SCAN+rVV10": {"on_each_member's_sign": {"agree": 2, "disagree": 1}, "on_each_pair's_order": {"agree": 2, "disagree": 1}, "mean_difference": 0.863, "mean_absolute_difference_as_percent_of_the_mean_size": 79.2, "mean_absolute_difference_in_changes_between_members_as_percent_of_their_mean_size": 76.7}}}, {"quantity": "the energy for the atom to leave with its ligands, in eV", "methods_and_checks": ["A model of a step in thermal atomic layer etching. Materials and reagents are varied systematically, so this pair needn't be a known or workable etch. Each value is the energy of its equation's right side less the left, so a large positive one is a very unfavourable step. What isn't in square brackets is a gas. Each gas is the one written molecule, though some would condense or form dimers, as those of Al and Ga do strongly. Plane-wave PAW DFT, with no zero-point terms. Learned potentials proposed the structures, r²SCAN+rVV10 converged them, and any other method is a single point on those. RPBE has no dispersion term, so can put a state that dispersion binds, as it does a large adsorbed molecule, far too high. This sort of step hasn't been checked against measurements on surfaces. With two or more ligands on the atom, one search alone can miss a far lower form. "], "members": [{"member": "CO", "note": "[Al with 2 CO] → [vacancy] + AlF₃(CO)₂. With 2 CO, 1 of the surface's own F has gone to a new site, and that state's energy includes this, on which the methods can differ much. By a learned potential, the surface with 2 CO on its Al atom is metastable by about 1.0 eV. Its own record lists a doubt.", "r²SCAN+rVV10": 3.25, "HSE06-D3(BJ)": 2.78, "rev-vdW-DF2": 2.6, "RPBE": 1.06, "ωB97M-V": 3.11}, {"member": "NH₃", "note": "[Al with 2 NH₃] → [vacancy] + AlF₃(NH₃)₂. With 2 NH₃, 1 of the surface's own F has gone to a new site, and that state's energy includes this, on which the methods can differ much. Its own record lists a doubt.", "r²SCAN+rVV10": 4.02, "HSE06-D3(BJ)": 3.63, "rev-vdW-DF2": 3.41, "RPBE": 1.86, "ωB97M-V": 3.84}, {"member": "PMe₃", "note": "[Al with 2 PMe₃] → [vacancy] + AlF₃(PMe₃)₂. With 2 PMe₃, 1 of the surface's own F has gone to a new site, and that state's energy includes this, on which the methods can differ much. By a learned potential, the surface with 2 PMe₃ on its Al atom is metastable by about 0.7 eV. Its own record lists a doubt.", "r²SCAN+rVV10": 4.36, "HSE06-D3(BJ)": 4.02, "rev-vdW-DF2": 3.65, "RPBE": 1.35, "ωB97M-V": 4.24}, {"member": "py", "note": "[Al with 2 py] → [vacancy] + AlF₃(py)₂. With 2 py, 1 of the surface's own F has gone to a new site, and that state's energy includes this, on which the methods can differ much. By a learned potential, the surface with 2 py on its Al atom is metastable by about 0.3 eV. Its own record lists a doubt.", "r²SCAN+rVV10": 4.48, "HSE06-D3(BJ)": 4.07, "rev-vdW-DF2": 3.81, "RPBE": 1.65, "ωB97M-V": 4.4}], "agreement": {"margin": 0.03, "all methods but RPBE": {"on_each_member's_sign": {"agree": 4, "disagree": 0}, "on_each_pair's_order": {"agree": 6, "disagree": 0}}, "all methods": {"on_each_member's_sign": {"agree": 4, "disagree": 0}, "on_each_pair's_order": {"agree": 4, "disagree": 2}}, "HSE06-D3(BJ) against r²SCAN+rVV10": {"on_each_member's_sign": {"agree": 4, "disagree": 0}, "on_each_pair's_order": {"agree": 6, "disagree": 0}, "mean_difference": -0.403, "mean_absolute_difference_as_percent_of_the_mean_size": 10.0, "mean_absolute_difference_in_changes_between_members_as_percent_of_their_mean_size": 10.2}, "rev-vdW-DF2 against r²SCAN+rVV10": {"on_each_member's_sign": {"agree": 4, "disagree": 0}, "on_each_pair's_order": {"agree": 6, "disagree": 0}, "mean_difference": -0.66, "mean_absolute_difference_as_percent_of_the_mean_size": 16.4, "mean_absolute_difference_in_changes_between_members_as_percent_of_their_mean_size": 7.9}, "ωB97M-V against r²SCAN+rVV10": {"on_each_member's_sign": {"agree": 4, "disagree": 0}, "on_each_pair's_order": {"agree": 6, "disagree": 0}, "mean_difference": -0.13, "mean_absolute_difference_as_percent_of_the_mean_size": 3.2, "mean_absolute_difference_in_changes_between_members_as_percent_of_their_mean_size": 7.9}, "RPBE against r²SCAN+rVV10": {"on_each_member's_sign": {"agree": 4, "disagree": 0}, "on_each_pair's_order": {"agree": 4, "disagree": 2}, "mean_difference": -2.55, "mean_absolute_difference_as_percent_of_the_mean_size": 63.3, "mean_absolute_difference_in_changes_between_members_as_percent_of_their_mean_size": 79.2}}}, {"quantity": "the energy of the whole removal from this site, in eV", "methods_and_checks": ["A model of a step in thermal atomic layer etching. Materials and reagents are varied systematically, so this pair needn't be a known or workable etch. Each value is the energy of its equation's right side less the left, so a large positive one is a very unfavourable step. What isn't in square brackets is a gas. Each gas is the one written molecule, though some would condense or form dimers, as those of Al and Ga do strongly. Plane-wave PAW DFT, with no zero-point terms. Learned potentials proposed the structures, r²SCAN+rVV10 converged them, and any other method is a single point on those. RPBE has no dispersion term, so can put a state that dispersion binds, as it does a large adsorbed molecule, far too high. This sort of step hasn't been checked against measurements on surfaces. With two or more ligands on the atom, one search alone can miss a far lower form. "], "members": [{"member": "CO", "note": "[surface] + 2 CO → [vacancy] + AlF₃(CO)₂. Its own record lists a doubt.", "r²SCAN+rVV10": 3.22, "HSE06-D3(BJ)": 2.86, "rev-vdW-DF2": 2.7, "RPBE": 1.72, "ωB97M-V": 3.23}, {"member": "NH₃", "note": "[surface] + 2 NH₃ → [vacancy] + AlF₃(NH₃)₂. Its own record lists a doubt.", "r²SCAN+rVV10": 1.55, "HSE06-D3(BJ)": 1.21, "rev-vdW-DF2": 1.14, "RPBE": 0.32, "ωB97M-V": 1.48}, {"member": "PMe₃", "note": "[surface] + 2 PMe₃ → [vacancy] + AlF₃(PMe₃)₂. Its own record lists a doubt.", "r²SCAN+rVV10": 2.06, "HSE06-D3(BJ)": 1.63, "rev-vdW-DF2": 1.62, "RPBE": 0.82, "ωB97M-V": 2.08}, {"member": "py", "note": "[surface] + 2 pyridine → [vacancy] + AlF₃(py)₂. Its own record lists a doubt.", "r²SCAN+rVV10": 1.49, "HSE06-D3(BJ)": 1.19, "rev-vdW-DF2": 1.09, "RPBE": 0.49, "ωB97M-V": 1.42}], "agreement": {"margin": 0.03, "all methods but RPBE": {"on_each_member's_sign": {"agree": 4, "disagree": 0}, "on_each_pair's_order": {"agree": 5, "disagree": 0, "too_close_to_tell": 1}}, "all methods": {"on_each_member's_sign": {"agree": 4, "disagree": 0}, "on_each_pair's_order": {"agree": 5, "disagree": 1}}, "HSE06-D3(BJ) against r²SCAN+rVV10": {"on_each_member's_sign": {"agree": 4, "disagree": 0}, "on_each_pair's_order": {"agree": 5, "disagree": 0, "too_close_to_tell": 1}, "mean_difference": -0.358, "mean_absolute_difference_as_percent_of_the_mean_size": 17.2, "mean_absolute_difference_in_changes_between_members_as_percent_of_their_mean_size": 7.2}, "rev-vdW-DF2 against r²SCAN+rVV10": {"on_each_member's_sign": {"agree": 4, "disagree": 0}, "on_each_pair's_order": {"agree": 6, "disagree": 0}, "mean_difference": -0.443, "mean_absolute_difference_as_percent_of_the_mean_size": 21.3, "mean_absolute_difference_in_changes_between_members_as_percent_of_their_mean_size": 6.8}, "ωB97M-V against r²SCAN+rVV10": {"on_each_member's_sign": {"agree": 4, "disagree": 0}, "on_each_pair's_order": {"agree": 6, "disagree": 0}, "mean_difference": -0.0275, "mean_absolute_difference_as_percent_of_the_mean_size": 2.0, "mean_absolute_difference_in_changes_between_members_as_percent_of_their_mean_size": 6.1}, "RPBE against r²SCAN+rVV10": {"on_each_member's_sign": {"agree": 4, "disagree": 0}, "on_each_pair's_order": {"agree": 5, "disagree": 1}, "mean_difference": -1.24, "mean_absolute_difference_as_percent_of_the_mean_size": 59.7, "mean_absolute_difference_in_changes_between_members_as_percent_of_their_mean_size": 26.5}}}]}